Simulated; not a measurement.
{"material": "Pm-3m ScRh₃(100) on Fm-3m PbSe(100)", "family": "metals on semiconductors and insulators", "design": {"substrate": "PbSe", "film": "ScRh3", "fit": 1}, "method": "One abrupt interface between two stoichiometric slabs in vacuum, at 0 K, with the film strained to the substrate. Indices are on the axes of each space group's standard setting. Each crystal was relaxed beforehand in r²SCAN+rVV10 in VASP. The learned potential PET-MAD ranked its faces and endings, and with D3 chose the arrangement, and but for magnetic metals and some other magnets set the film's thinning and inner displacements and each slab's far face, which DFT holds as they are. r²SCAN+rVV10 in our DFT code (PAW, 480 eV, dipole correction) relaxed up to 6 Å on each side of the interface, and the same atoms of each slab alone, for up to three pairs of endings. The values are those of the pair with the highest work of separation less the cost of its two cuts, which is the potential's less what the bare slabs gain in DFT. Band edges are those of the unstrained bulk crystals in HSE06, plus any spin–orbit shift, lined up by the atoms' potentials in each slab's middle, and followed to the interface along any field there. The spin–orbit shifts of PbSe are HSE06's own, on that build. They're how far the whole zone's edges move, against the mean potential, when the coupling is turned on.", "check_against_measurements": {"summary": "The barriers were compared with published measurements on 249 pairs, whatever face was measured and with a pair's two barriers related by its measured gap, and were 0.45 eV off for electrons and 0.53 for holes (root mean square), with the largest misses on wide gaps. Their differences between two substrates under one metal beat predicting none, though for electrons only narrowly without the gaps of over 5 eV, but those between two metals on one substrate didn't: they were 0.44 eV off against 0.38, though 70% of those measured at 0.2 eV or more had the right sign. The works were compared with those of 62 pairs, mostly from liquid drops on ceramics or glass and then raised by 28% (the median by which the solid metals' calculated surface energies exceed their liquids' measured surface tensions), and were 0.76 J/m² too high on average, most of all on nitrides, SiC and diamond, and their differences were worse than predicting none (1.04 against 0.54 J/m²). The dipole is unchecked. Where two metals' barriers were calculated to differ by 0.65 eV or more, the measured difference was typically a third of that, so a ranking of metals is the calculation's, and may not hold in real contacts. The 25 electron barriers that were calculated at 0.6 eV or less, with 1.5 eV or more for holes, were 0.5 eV too low on average. About a fifth of the library was added after this comparison: most of its magnets, ordered alloys and semimetals, every crystal of over 24 atoms, and those with Pr, Nd or a noble gas. Eleven electron barriers with those metals, seven of them Cr's, were then 0.77 eV off, or 0.43 without Cr on BN, which was 2.2 eV too low. Three more were stopped unfinished.", "properties": {"electron barrier": {"bar": "missed, with an error in a change of substrate of 0.63 eV, against a bar of 0.40 and 1.31 for predicting no change", "least_change_taken_as_resolved": "0.65 eV"}, "hole barrier": {"bar": "missed, with an error in a change of substrate of 0.80 eV, against a bar of 0.40 and 1.71 for predicting no change", "least_change_taken_as_resolved": "0.8 eV"}}, "failed": {"a barrier's change between two metals on one substrate": "an error of 0.44 eV, against a bar of 0.40 and 0.38 for predicting no change", "work of separation": "an error in a change of 1.04 J/m², against a bar of 0.45 and 0.54 for predicting no change"}}, "known_limit": "Against measurements of liquid metals on crystals with a gap, this method's works of separation did worse than predicting no change. They are those of ideal, clean faces, and can be many times the measured ones, above all on diamond, SiC and nitrides. Our DFT code often warns that a k-mesh, which is shifted off Γ, lacks the crystal's symmetry. For 107 bulk crystals with that warning, the HSE06 gaps were within 0.1 eV of VASP's. Its effect on the slabs is untested.", "warnings": ["Nothing tests how far the two crystals would react in time, or whether this interface could be grown. Other faces, endings or oxygen contents can give very different values."], "caution": "Some of these results are doubtful; see the notes after them.", "substrate": {"formula": "PbSe", "space_group": "Fm-3m", "lattice_lengths_A": [6.145, 6.145, 6.145], "face": "(100)", "cells_in_the_ending": 1, "outer_planes_before_relaxing": "PbSe, PbSe at 3.1 Å", "on_the_relaxed_bare_face": "each element's outermost atom lies at a depth of 0.0 Å for Se and 0.0 Å for Pb", "hse06_gap_eV": 0.15, "r2scan_rvv10_gap_without_spin_orbit_coupling_eV": 0.57, "spin_orbit_coupling_included": true, "bare_ionisation_energy_eV": 4.46, "bare_electron_affinity_eV": 4.3}, "film": {"formula": "ScRh3", "space_group": "Pm-3m", "lattice_lengths_A": [3.891, 3.891, 3.891], "face": "(100)", "cells_in_the_ending": 1, "outer_planes_before_relaxing": "Rh₂, ScRh at 1.9 Å", "on_the_relaxed_bare_face": "each element's outermost atom lies at a depth of 0.0 Å for Rh and 1.9 Å for Sc", "note": "The lattice lengths are the unstrained crystal's, and the bare levels the strained film's.", "bare_work_function_eV": 4.97}, "fit": "5 cells of ScRh₃(100) on 4 of PbSe(100), with [02-1] along [011], in 75.5 Å² and 124 atoms; the film is strained by −0.1% and −0.1% in the plane and +0.2% along its normal", "values": {"electron_barrier_eV": null, "hole_barrier_eV": null, "work_of_separation_J_per_m2": 2.29, "shortest_distance_across_A": 2.37, "interface_dipole_eV": null}, "standard_errors": {"electron_barrier_eV": null, "hole_barrier_eV": null, "interface_dipole_eV": null}, "definitions": {"electron_barrier_eV": "The substrate's conduction edge less the Fermi level.", "hole_barrier_eV": "The Fermi level less the substrate's valence edge.", "work_of_separation_J_per_m2": "The energy to part the interface into two relaxed slabs, with the film still strained.", "shortest_distance_across_A": "The shortest distance between an atom of the substrate and one of the film.", "interface_dipole_eV": "How far joining raises the film's levels against the substrate's, from where a common vacuum level puts them.", "standard_errors": "Rough allowances for tied endings, a field in a slab, charge in r²SCAN's bands or a semimetal's gap on the k-mesh. They aren't statistical, and leave out the method's own error."}, "search": ["the learned potential PET-MAD, with D3's dispersion, relaxed 32 placings of 2 pairs of endings, and has a work of separation of 2.35 J/m² for this one", "PbSe ends, before relaxing and in one cell of its face, in PbSe, PbSe at 3.1 Å", "ScRh₃ ends, before relaxing and in one cell of its face, in Rh₂, ScRh at 1.9 Å"], "other_endings": null, "bonding": "shortest distance across 2.37 Å (Rh–Se, the film's atom first); contacts within 1.17 times their covalent radii and 0.7 Å of both atoms' shortest: Rh–Se 18.5 per nm² at 2.37–2.82 Å, Rh–Pb 14.6 per nm² at 2.71–3.01 Å", "structure": {"cell_A": [[8.69, 0.0, 0.0], [0.0, 8.69, 0.0], [0.0, 0.0, 48.0]], "symbols": "Pb Se Pb Se Pb Se Pb Se Pb Se Pb Se Pb Se Pb Se Pb Se Pb Se Pb Se Pb Se Pb Se Pb Se Pb Se Pb Se Pb Se Pb Se Pb Se Pb Se Pb Se Pb Se Pb Se Pb Se Pb Se Pb Se Pb Se Pb Se Pb Se Pb Se Pb Se Pb Se Sc Rh Rh Rh Sc Rh Rh Rh Sc Rh Rh Rh Sc Rh Rh Rh Sc Rh Rh Rh Sc Rh Rh Rh Sc Rh Rh Rh Sc Rh Rh Rh Sc Rh Rh Rh Sc Rh Rh Rh Sc Rh Rh Rh Sc Rh Rh Rh Sc Rh Rh Rh Sc Rh Rh Rh Sc Rh Rh Rh", "substrate_atoms": 64, "positions_from_the_learned_potential_A": [[2.17, 2.17, 7.37], [8.69, 8.68, 7.35], [8.69, 8.69, 10.24], [2.17, 2.17, 10.25], [2.17, 2.17, 13.45], [0.0, 0.0, 13.45], [0.0, 0.0, 16.53], [2.17, 2.17, 16.53], [2.17, 2.17, 19.6], [0.0, 0.0, 19.6], [0.0, 0.0, 22.67], [2.17, 2.17, 22.67], [2.11, 2.26, 25.66], [8.63, 8.65, 25.62], [0.54, 1.21, 28.74], [1.72, 4.11, 29.61], [2.17, 6.52, 7.37], [8.69, 4.34, 7.35], [8.69, 4.34, 10.24], [2.17, 6.51, 10.25], [2.17, 6.52, 13.45], [0.0, 4.35, 13.45], [0.0, 4.35, 16.53], [2.17, 6.52, 16.53], [2.17, 6.52, 19.6], [0.0, 4.35, 19.6], [0.0, 4.35, 22.67], [2.17, 6.52, 22.67], [2.18, 6.6, 25.69], [0.04, 4.3, 25.62], [8.27, 6.25, 28.55], [2.65, 7.72, 28.94], [6.51, 2.17, 7.37], [4.34, 8.68, 7.35], [4.34, 8.69, 10.24], [6.51, 2.17, 10.25], [6.52, 2.17, 13.45], [4.35, 0.0, 13.45], [4.35, 0.0, 16.53], [6.52, 2.17, 16.53], [6.52, 2.17, 19.6], [4.35, 0.0, 19.6], [4.35, 0.0, 22.67], [6.52, 2.17, 22.67], [6.53, 2.26, 25.7], [4.38, 8.65, 25.62], [3.92, 1.83, 28.58], [7.08, 3.52, 28.87], [6.51, 6.52, 7.37], [4.34, 4.34, 7.35], [4.34, 4.34, 10.24], [6.51, 6.51, 10.25], [6.52, 6.52, 13.45], [4.35, 4.35, 13.45], [4.35, 4.35, 16.53], [6.52, 6.52, 16.53], [6.52, 6.52, 19.6], [4.35, 4.35, 19.6], [4.35, 4.35, 22.67], [6.52, 6.52, 22.67], [6.46, 6.61, 25.63], [4.28, 4.3, 25.65], [4.91, 5.59, 28.81], [6.08, 8.47, 29.53], [6.86, 2.31, 40.65], [5.99, 8.39, 40.63], [7.73, 0.57, 38.74], [5.12, 1.44, 38.74], [6.86, 2.31, 36.79], [5.99, 8.39, 36.81], [7.73, 0.57, 34.86], [5.12, 1.43, 34.85], [6.87, 2.29, 32.95], [5.97, 8.37, 32.87], [7.79, 0.55, 31.01], [5.08, 1.47, 31.02], [8.6, 7.52, 40.65], [7.73, 4.91, 40.63], [0.77, 5.78, 38.74], [6.86, 6.65, 38.74], [8.59, 7.52, 36.79], [7.73, 4.91, 36.81], [0.77, 5.78, 34.85], [6.86, 6.65, 34.86], [8.57, 7.54, 32.96], [7.72, 4.91, 32.87], [0.77, 5.83, 30.98], [6.86, 6.59, 30.94], [3.39, 0.57, 40.65], [2.52, 6.65, 40.63], [4.25, 7.52, 38.74], [1.65, 8.39, 38.74], [3.38, 0.57, 36.79], [2.51, 6.65, 36.81], [4.25, 7.52, 34.87], [1.65, 8.39, 34.85], [3.4, 0.54, 32.94], [2.52, 6.64, 32.9], [4.22, 7.52, 30.88], [1.63, 8.41, 31.03], [5.12, 5.78, 40.65], [4.25, 3.17, 40.63], [5.99, 4.04, 38.74], [3.38, 4.91, 38.74], [5.12, 5.78, 36.79], [4.25, 3.18, 36.81], [5.99, 4.04, 34.85], [3.38, 4.92, 34.86], [5.15, 5.82, 32.95], [4.26, 3.19, 32.92], [5.97, 3.97, 30.99], [3.45, 4.9, 31.02], [1.65, 4.04, 40.65], [0.78, 1.44, 40.63], [2.51, 2.31, 38.74], [8.6, 3.17, 38.74], [1.64, 4.05, 36.79], [0.77, 1.44, 36.81], [2.52, 2.31, 34.87], [8.6, 3.18, 34.87], [1.62, 4.04, 32.92], [0.79, 1.46, 32.91], [2.51, 2.28, 30.95], [8.56, 3.11, 30.83]], "relaxed_positions_A": [[2.17, 2.17, 7.37], [8.69, 8.68, 7.35], [8.69, 8.69, 10.24], [2.17, 2.17, 10.25], [2.17, 2.17, 13.45], [0.0, 0.0, 13.45], [0.0, 0.0, 16.53], [2.17, 2.17, 16.53], [2.17, 2.17, 19.6], [0.0, 0.0, 19.6], [0.0, 0.0, 22.67], [2.17, 2.17, 22.67], [2.1, 2.23, 25.61], [8.64, 8.65, 25.59], [0.66, 1.13, 28.83], [1.7, 4.0, 29.59], [2.17, 6.52, 7.37], [8.69, 4.34, 7.35], [8.69, 4.34, 10.24], [2.17, 6.51, 10.25], [2.17, 6.52, 13.45], [0.0, 4.35, 13.45], [0.0, 4.35, 16.53], [2.17, 6.52, 16.53], [2.17, 6.52, 19.6], [0.0, 4.35, 19.6], [0.0, 4.35, 22.67], [2.17, 6.52, 22.67], [2.2, 6.56, 25.62], [0.02, 4.3, 25.58], [8.19, 6.14, 28.45], [2.46, 7.15, 29.4], [6.51, 2.17, 7.37], [4.34, 8.68, 7.35], [4.34, 8.69, 10.24], [6.51, 2.17, 10.25], [6.52, 2.17, 13.45], [4.35, 0.0, 13.45], [4.35, 0.0, 16.53], [6.52, 2.17, 16.53], [6.52, 2.17, 19.6], [4.35, 0.0, 19.6], [4.35, 0.0, 22.67], [6.52, 2.17, 22.67], [6.55, 2.23, 25.66], [4.32, 8.66, 25.67], [4.21, 2.2, 28.67], [7.12, 3.43, 28.81], [6.51, 6.52, 7.37], [4.34, 4.34, 7.35], [4.34, 4.34, 10.24], [6.51, 6.51, 10.25], [6.52, 6.52, 13.45], [4.35, 4.35, 13.45], [4.35, 4.35, 16.53], [6.52, 6.52, 16.53], [6.52, 6.52, 19.6], [4.35, 4.35, 19.6], [4.35, 4.35, 22.67], [6.52, 6.52, 22.67], [6.41, 6.62, 25.57], [4.3, 4.33, 25.62], [5.02, 5.66, 28.8], [6.1, 8.56, 29.52], [6.89, 2.35, 40.65], [6.02, 8.44, 40.63], [7.75, 0.62, 38.74], [5.15, 1.49, 38.74], [6.88, 2.36, 36.79], [6.01, 8.44, 36.81], [7.76, 0.62, 34.87], [5.14, 1.48, 34.87], [6.89, 2.35, 32.98], [6.03, 8.41, 32.94], [7.8, 0.61, 31.06], [5.13, 1.49, 31.11], [8.62, 7.57, 40.65], [7.75, 4.96, 40.63], [0.8, 5.83, 38.74], [6.88, 6.7, 38.74], [8.62, 7.57, 36.79], [7.75, 4.96, 36.81], [0.79, 5.81, 34.85], [6.88, 6.68, 34.86], [8.62, 7.54, 32.95], [7.73, 4.96, 32.85], [0.8, 5.93, 30.83], [6.91, 6.66, 30.93], [3.41, 0.62, 40.65], [2.54, 6.7, 40.63], [4.27, 7.57, 38.74], [1.67, 8.44, 38.74], [3.4, 0.62, 36.79], [2.54, 6.7, 36.81], [4.28, 7.55, 34.87], [1.66, 8.43, 34.86], [3.44, 0.59, 33.01], [2.56, 6.69, 32.9], [4.29, 7.6, 30.96], [1.65, 8.56, 31.13], [5.15, 5.83, 40.65], [4.28, 3.22, 40.63], [6.01, 4.09, 38.74], [3.41, 4.96, 38.74], [5.14, 5.83, 36.79], [4.27, 3.22, 36.81], [6.01, 4.1, 34.86], [3.39, 4.97, 34.85], [5.16, 5.86, 32.91], [4.27, 3.27, 32.92], [5.98, 3.99, 30.96], [3.43, 4.98, 30.91], [1.67, 4.09, 40.65], [0.8, 1.49, 40.63], [2.54, 2.36, 38.74], [8.62, 3.22, 38.74], [1.67, 4.1, 36.79], [0.8, 1.49, 36.81], [2.54, 2.39, 34.87], [8.62, 3.25, 34.89], [1.63, 4.11, 32.87], [0.8, 1.52, 32.99], [2.59, 2.3, 30.99], [8.54, 3.14, 30.86]], "largest_force_eV_per_A": 0.036}, "notes_on_the_results": {"warnings": ["Spin–orbit coupling may close or invert PbSe's gap, so its edges may be out by a few tenths of an eV.", "The joined cell has rearranged, moving an atom of Pb in PbSe by 2.2 Å, and another search could end elsewhere.", "The comparison with measurements had no search of the whole zone, and took every spin–orbit shift from r²SCAN, so it doesn't test how the edges of PbSe are found here."], "why_null": "Values of electron_barrier_eV, hole_barrier_eV, interface_dipole_eV and other_endings that aren't known to be sound are left out."}, "run_times": ["structure search with the learned potential PET-MAD and D3 (124 atoms): 265 s on 16 vCPUs (AMD EPYC).", "r²SCAN+rVV10 potentials and edges of a bulk crystal in our DFT code (2 atoms): 4 s on 16 vCPUs (AMD EPYC).", "HSE06 band edges of a bulk crystal in our DFT code (2 atoms): 6 s on 16 vCPUs (AMD EPYC).", "r²SCAN+rVV10 relaxation of a slab in our DFT code, 5 runs (60 to 124 atoms): 54 to 635 s each on 16 vCPUs (AMD EPYC, Intel Xeon).", "r²SCAN+rVV10 single point of a slab in our DFT code, 5 runs (60 to 124 atoms): 36 to 492 s each on 16 vCPUs (AMD EPYC, Intel Xeon).", "HSE06 band edges of PbSe, at listed points and over the zone, in our DFT code (2 atoms): 9 s on 16 vCPUs (Intel Xeon).", "HSE06 band edges of PbSe over the zone, without and with spin–orbit coupling, each started from r²SCAN, in our DFT code (2 atoms): 41 s on 16 vCPUs (Intel Xeon)."]}